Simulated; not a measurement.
{"series": "Mg clusters on Mo(110)", "what_changes": "the number of atoms", "about": "These values are gathered from the members' own records, and the series may have further members that aren't given here. A pair of members is compared in the methods that have both. The methods disagree on it if two put it in opposite orders, each by more than any stated margin, and it's otherwise too close to tell if one is within that margin. Signs are counted likewise. A percentage is null where the mean size is within the margin. Agreement between methods doesn't show that they're right.", "quantities": [{"quantity": "binding of the last atom, against a lone adatom, in eV", "methods_and_checks": ["Slab DFT in our DFT code, on the lowest flat and heaped clusters that a search with learned potentials and DFT found. Each semilocal method relaxed those, and any hybrid's or VASP's values are single points. A positive binding is a gain. One that breaks or much stretches a bond of the slab counts as reacted, and is used only where no other was found, or where most clusters react. A cluster is heaped if an atom sits on top of others, or stands over 1.2 Å above one and clearly further from the slab, so an upright one counts. Any other is called flat, and can be tilted, puckered or even three-dimensional. Either may be a saddle. This method missed our own marks against measurements. In r²SCAN+rVV10, dimers' binding on metals had a median error of 47% (0.09 eV; always guessing the measured median gives 34%), too strong in 6 of 14, with the right sign in 10 of 11 changes over 0.1 eV. Lone atoms' binding, nearly all on metals, had a median error of 26% (0.53 eV; always guessing the measured median gives 15%), too strong in 21 of 26, with the right sign in 48 of 62 changes over 0.1 eV. Whether the flat cluster of six is the lower gave the observed wetting in 50 of 59 pairs, and wrongly said 'wets' in 9 and 'does not wet' in 0, while guessing that metals alone are wetted gets 50. No nitride, silica or passivated face was among these. The search can miss a form's lowest cluster, and the slab, its mesh or a sheet's cell can be too small. A search of twice the effort from another seed, on 25 random pairs whose surface mostly stays intact, ended over 0.1 eV lower for 8 of 129 structures and as much higher for 1 (by at most 1.2 eV, or 11% of that one's binding against free atoms). It found 6 forms that the first hadn't, and missed 3. With a denser mesh (and a metal one layer thicker) or a wider sheet, the binding per atom of 12 clusters of four against free atoms moved by at most 0.09 eV (2%). Heaped less flat moved by at most 0.11 eV (10% of its mean size), but for one case whose new search missed the lowest heap, by 2.0 eV."], "members": [{"member": "2 atoms", "r²SCAN+rVV10": 0.08, "RPBE": 0.09, "PBEsol": 0.08}, {"member": "3 atoms", "r²SCAN+rVV10": 0.14, "RPBE": 0.14, "PBEsol": 0.13}, {"member": "4 atoms", "note": "Its own record lists doubts.", "r²SCAN+rVV10": 0.13, "RPBE": 0.14, "PBEsol": 0.13}, {"member": "5 atoms", "note": "Its own record lists doubts.", "r²SCAN+rVV10": 0.21, "RPBE": 0.2, "PBEsol": 0.19}, {"member": "6 atoms", "note": "Its own record lists doubts.", "r²SCAN+rVV10": 0.22, "RPBE": 0.21, "PBEsol": 0.2}], "agreement": {"margin": 0.05, "all methods": {"on_each_member's_sign": {"agree": 5, "disagree": 0}, "on_each_pair's_order": {"agree": 6, "disagree": 0, "too_close_to_tell": 4}}, "RPBE against r²SCAN+rVV10": {"on_each_member's_sign": {"agree": 5, "disagree": 0}, "on_each_pair's_order": {"agree": 6, "disagree": 0, "too_close_to_tell": 4}, "mean_difference": 0.0, "mean_absolute_difference_as_percent_of_the_mean_size": 5.1, "mean_absolute_difference_in_changes_between_members_as_percent_of_their_mean_size": 16.7}, "PBEsol against r²SCAN+rVV10": {"on_each_member's_sign": {"agree": 5, "disagree": 0}, "on_each_pair's_order": {"agree": 6, "disagree": 0, "too_close_to_tell": 4}, "mean_difference": -0.01, "mean_absolute_difference_as_percent_of_the_mean_size": 6.4, "mean_absolute_difference_in_changes_between_members_as_percent_of_their_mean_size": 16.7}}}, {"quantity": "energy per atom over the bulk metal, in eV", "methods_and_checks": ["Slab DFT in our DFT code, on the lowest flat and heaped clusters that a search with learned potentials and DFT found. Each semilocal method relaxed those, and any hybrid's or VASP's values are single points. A positive binding is a gain. One that breaks or much stretches a bond of the slab counts as reacted, and is used only where no other was found, or where most clusters react. A cluster is heaped if an atom sits on top of others, or stands over 1.2 Å above one and clearly further from the slab, so an upright one counts. Any other is called flat, and can be tilted, puckered or even three-dimensional. Either may be a saddle. This method missed our own marks against measurements. In r²SCAN+rVV10, dimers' binding on metals had a median error of 47% (0.09 eV; always guessing the measured median gives 34%), too strong in 6 of 14, with the right sign in 10 of 11 changes over 0.1 eV. Lone atoms' binding, nearly all on metals, had a median error of 26% (0.53 eV; always guessing the measured median gives 15%), too strong in 21 of 26, with the right sign in 48 of 62 changes over 0.1 eV. Whether the flat cluster of six is the lower gave the observed wetting in 50 of 59 pairs, and wrongly said 'wets' in 9 and 'does not wet' in 0, while guessing that metals alone are wetted gets 50. No nitride, silica or passivated face was among these. The search can miss a form's lowest cluster, and the slab, its mesh or a sheet's cell can be too small. A search of twice the effort from another seed, on 25 random pairs whose surface mostly stays intact, ended over 0.1 eV lower for 8 of 129 structures and as much higher for 1 (by at most 1.2 eV, or 11% of that one's binding against free atoms). It found 6 forms that the first hadn't, and missed 3. With a denser mesh (and a metal one layer thicker) or a wider sheet, the binding per atom of 12 clusters of four against free atoms moved by at most 0.09 eV (2%). Heaped less flat moved by at most 0.11 eV (10% of its mean size), but for one case whose new search missed the lowest heap, by 2.0 eV."], "members": [{"member": "2 atoms", "r²SCAN+rVV10": -0.54, "RPBE": -0.41, "PBEsol": -0.54}, {"member": "3 atoms", "r²SCAN+rVV10": -0.57, "RPBE": -0.44, "PBEsol": -0.57}, {"member": "4 atoms", "note": "Its own record lists doubts.", "r²SCAN+rVV10": -0.59, "RPBE": -0.45, "PBEsol": -0.58}, {"member": "5 atoms", "note": "Its own record lists doubts.", "r²SCAN+rVV10": -0.61, "RPBE": -0.48, "PBEsol": -0.61}, {"member": "6 atoms", "note": "Its own record lists doubts.", "r²SCAN+rVV10": -0.63, "RPBE": -0.49, "PBEsol": -0.62}], "agreement": {"margin": 0.04, "all methods": {"on_each_member's_sign": {"agree": 5, "disagree": 0}, "on_each_pair's_order": {"agree": 3, "disagree": 0, "too_close_to_tell": 7}}, "RPBE against r²SCAN+rVV10": {"on_each_member's_sign": {"agree": 5, "disagree": 0}, "on_each_pair's_order": {"agree": 3, "disagree": 0, "too_close_to_tell": 7}, "mean_difference": 0.134, "mean_absolute_difference_as_percent_of_the_mean_size": 22.8, "mean_absolute_difference_in_changes_between_members_as_percent_of_their_mean_size": 13.6}, "PBEsol against r²SCAN+rVV10": {"on_each_member's_sign": {"agree": 5, "disagree": 0}, "on_each_pair's_order": {"agree": 3, "disagree": 0, "too_close_to_tell": 7}, "mean_difference": 0.004, "mean_absolute_difference_as_percent_of_the_mean_size": 0.7, "mean_absolute_difference_in_changes_between_members_as_percent_of_their_mean_size": 13.6}}}, {"quantity": "heaped less flat, for the whole cluster (positive if flat is lower), in eV", "methods_and_checks": ["Slab DFT in our DFT code, on the lowest flat and heaped clusters that a search with learned potentials and DFT found. Each semilocal method relaxed those, and any hybrid's or VASP's values are single points. A positive binding is a gain. One that breaks or much stretches a bond of the slab counts as reacted, and is used only where no other was found, or where most clusters react. A cluster is heaped if an atom sits on top of others, or stands over 1.2 Å above one and clearly further from the slab, so an upright one counts. Any other is called flat, and can be tilted, puckered or even three-dimensional. Either may be a saddle. This method missed our own marks against measurements. In r²SCAN+rVV10, dimers' binding on metals had a median error of 47% (0.09 eV; always guessing the measured median gives 34%), too strong in 6 of 14, with the right sign in 10 of 11 changes over 0.1 eV. Lone atoms' binding, nearly all on metals, had a median error of 26% (0.53 eV; always guessing the measured median gives 15%), too strong in 21 of 26, with the right sign in 48 of 62 changes over 0.1 eV. Whether the flat cluster of six is the lower gave the observed wetting in 50 of 59 pairs, and wrongly said 'wets' in 9 and 'does not wet' in 0, while guessing that metals alone are wetted gets 50. No nitride, silica or passivated face was among these. The search can miss a form's lowest cluster, and the slab, its mesh or a sheet's cell can be too small. A search of twice the effort from another seed, on 25 random pairs whose surface mostly stays intact, ended over 0.1 eV lower for 8 of 129 structures and as much higher for 1 (by at most 1.2 eV, or 11% of that one's binding against free atoms). It found 6 forms that the first hadn't, and missed 3. With a denser mesh (and a metal one layer thicker) or a wider sheet, the binding per atom of 12 clusters of four against free atoms moved by at most 0.09 eV (2%). Heaped less flat moved by at most 0.11 eV (10% of its mean size), but for one case whose new search missed the lowest heap, by 2.0 eV."], "members": [{"member": "4 atoms", "note": "Its own record lists doubts.", "r²SCAN+rVV10": 1.61, "RPBE": 1.24, "PBEsol": 1.53}, {"member": "5 atoms", "note": "Its own record lists doubts.", "r²SCAN+rVV10": 1.49, "RPBE": 1.16, "PBEsol": 1.41}, {"member": "6 atoms", "note": "Its own record lists doubts.", "r²SCAN+rVV10": 1.53, "RPBE": 1.2, "PBEsol": 1.44}], "agreement": {"margin": 0.05, "all methods": {"on_each_member's_sign": {"agree": 3, "disagree": 0}, "on_each_pair's_order": {"agree": 1, "disagree": 0, "too_close_to_tell": 2}}, "RPBE against r²SCAN+rVV10": {"on_each_member's_sign": {"agree": 3, "disagree": 0}, "on_each_pair's_order": {"agree": 1, "disagree": 0, "too_close_to_tell": 2}, "mean_difference": -0.343, "mean_absolute_difference_as_percent_of_the_mean_size": 22.2, "mean_absolute_difference_in_changes_between_members_as_percent_of_their_mean_size": 33.3}, "PBEsol against r²SCAN+rVV10": {"on_each_member's_sign": {"agree": 3, "disagree": 0}, "on_each_pair's_order": {"agree": 2, "disagree": 0, "too_close_to_tell": 1}, "mean_difference": -0.0833, "mean_absolute_difference_as_percent_of_the_mean_size": 5.4, "mean_absolute_difference_in_changes_between_members_as_percent_of_their_mean_size": 8.3}}}]}